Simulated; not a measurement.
{"series": "Adsorption of the compounds MMe3 on β-Si₃N₄(0001) with 6.0 Si–H and 6.0 NH per nm²", "what_changes": "the central atom M", "about": "These values are gathered from the members' own records, and the series may have further members that aren't given here. A pair of members is compared in the methods that have both. The methods disagree on it if two put it in opposite orders, each by more than any stated margin, and it's otherwise too close to tell if one is within that margin. Signs are counted likewise. A percentage is null where the mean size is within the margin. Agreement between methods doesn't show that they're right.", "quantities": [{"quantity": "adsorption energy, in eV", "methods_and_checks": ["Plane-wave PAW DFT, with one adsorbate in a periodic slab's cell. A learned potential proposed the poses, r²SCAN+rVV10 relaxed the best, and the other functionals took its lowest structure, which they relaxed again on metals and left as it was elsewhere, so another form may be lower in them. Each value is for the lowest structure found in which the adsorbate stays whole, counted from the clean slab and the free adsorbate, and is negative for binding. A member that reacted in every start, or in effect in its lowest structure, is missing. Reactions weren't searched for and no barrier was calculated, so a member with no remark on a lower product may be only metastable too. Members can also differ in their cell, as each one's coverage shows, and unlike surfaces in their slab's thickness and in how fully they're ended."], "members": [{"member": "AlMe3", "note": "0.7 per nm²; Al bonded to the surface's N at 2.19 Å; counted from the monomer, though its vapour can be largely dimers; its class is unchecked against measurements", "r²SCAN+rVV10": -0.99, "rev-vdW-DF2": -0.87, "RPBE-D3": -0.9, "HSE06-D3": -1.1, "ωB97M-V": -1.06}, {"member": "GaMe3", "note": "0.7 per nm²; Ga partly bonded to the surface's N at 2.45 Å; its class is unchecked against measurements", "r²SCAN+rVV10": -0.74, "rev-vdW-DF2": -0.63, "RPBE-D3": -0.65, "HSE06-D3": -0.81, "ωB97M-V": -0.81}, {"member": "InMe3", "note": "0.7 per nm²; In partly bonded to the surface's N at 2.65 Å; its class is unchecked against measurements", "r²SCAN+rVV10": -0.85, "rev-vdW-DF2": -0.71, "RPBE-D3": -0.72, "HSE06-D3": -0.93, "ωB97M-V": -0.92}], "agreement": {"margin": 0.05, "all methods": {"on_each_member's_sign": {"agree": 3, "disagree": 0}, "on_each_pair's_order": {"agree": 3, "disagree": 0}}, "rev-vdW-DF2 against r²SCAN+rVV10": {"on_each_member's_sign": {"agree": 3, "disagree": 0}, "on_each_pair's_order": {"agree": 3, "disagree": 0}, "mean_difference": 0.123, "mean_absolute_difference_as_percent_of_the_mean_size": 14.3, "mean_absolute_difference_in_changes_between_members_as_percent_of_their_mean_size": 12.0}, "RPBE-D3 against r²SCAN+rVV10": {"on_each_member's_sign": {"agree": 3, "disagree": 0}, "on_each_pair's_order": {"agree": 3, "disagree": 0}, "mean_difference": 0.103, "mean_absolute_difference_as_percent_of_the_mean_size": 12.0, "mean_absolute_difference_in_changes_between_members_as_percent_of_their_mean_size": 16.0}, "HSE06-D3 against r²SCAN+rVV10": {"on_each_member's_sign": {"agree": 3, "disagree": 0}, "on_each_pair's_order": {"agree": 3, "disagree": 0}, "mean_difference": -0.0867, "mean_absolute_difference_as_percent_of_the_mean_size": 10.1, "mean_absolute_difference_in_changes_between_members_as_percent_of_their_mean_size": 16.0}, "ωB97M-V against r²SCAN+rVV10": {"on_each_member's_sign": {"agree": 3, "disagree": 0}, "on_each_pair's_order": {"agree": 3, "disagree": 0}, "mean_difference": -0.07, "mean_absolute_difference_as_percent_of_the_mean_size": 8.1, "mean_absolute_difference_in_changes_between_members_as_percent_of_their_mean_size": 0.0}}}]}